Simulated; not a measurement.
{"material": "perovskite LaInO₃, stress-free", "wanted": "its energy against competing phases", "series": ["perovskite LaMO₃, stress-free: M changes", "perovskite AInO₃, stress-free: A changes"], "method": "Plane-wave PAW DFT in VASP 6.6.1 (a patched build, r10), at 0 K and without spin, in a neutral periodic cell, La₄In₄O₁₂. It has a cutoff of 600 eV, mostly the GW potentials, a correction for Pulay stress, and 16 k-points, moved a quarter of a step off Γ. The learned potential PET-MAD searched for distortions from 34 shaken starts, and PBEsol relaxed its lowest minimum. Each functional relaxed the atoms and the lattice itself, and went on downhill wherever a vibration at Γ was unstable, alone or with a strain, whose stiffness was taken from the learned potential. So only distortions with this cell's period were tried. Each other phase has its own search and relaxations, in a cell and on a k-mesh of its own. The ilmenite-type and 4H hexagonal cells had no test of their vibrations in DFT. HSE06's energies are for the r²SCAN+rVV10 structures, as PBEsol's on a fine k-mesh plus the hybrid's change from it on a coarse one.", "definitions": "A formula unit is that of the undoped host, LaInO₃, with its share of any added or missing atoms. Energies have no zero-point or thermal part, and no surfaces. A cell's framework is the bonds of the cations on In's sites, up to 1.3 times each one's mean length. The cell counts as its phase while it keeps most of the ideal framework's bonds, gains few others, and keeps roughly its shape, so it may be tilted, distorted, or rebuilt around a dopant. Coordinations are Hoppe's effective ones.", "known_errors": ["These energies have no check against measurements for such oxides.", "In four cases, finer k-meshes moved these energies by up to 1.5 meV per formula unit (6% of that difference), and HSE06's by up to 4 meV (1% of that one).", "The learned potential slightly favours polar forms. Of the first 135 cells that were searched again from another seed, two ended lower, by 1 and 4 meV per formula unit. "], "doubts": ["Some of these results are doubtful; see the notes after them."], "the ilmenite-type phase's energy over the perovskite one's, in meV per formula unit": {"r²SCAN+rVV10": 590.9, "PBEsol": 470.4, "LDA": 540.7, "HSE06": 479.0, "methods_agree_on_the_sign": "yes"}, "the 4H hexagonal phase's energy over the perovskite one's, in meV per formula unit": {"r²SCAN+rVV10": 601.7, "PBEsol": 487.5, "LDA": 563.3, "HSE06": 481.8, "methods_agree_on_the_sign": "yes"}, "each_phase_in_r²SCAN+rVV10": {"perovskite": {"space_group": "Pnma", "a_b_c_A": [4.121, 4.121, 4.11], "volume_per_formula_unit_A3": 69.76, "mean_bond_A_and_coordination": {"La": [2.495, 6.2], "In": [2.165, 6.0]}, "framework's_bonds": {"ideal": 24, "lost": 0, "new": 0}, "largest_shift_from_an_ideal_site_A": 0.7, "HSE06_gap_eV": 4.4}, "ilmenite-type": {"space_group": "R-3", "a_b_c_A": [5.81, 5.81, 15.29], "volume_per_formula_unit_A3": 74.49, "mean_bond_A_and_coordination": {"La": [2.414, 5.6], "In": [2.2, 5.9]}, "framework's_bonds": {"ideal": 12, "lost": 0, "new": 0}, "largest_shift_from_an_ideal_site_A": 0.12, "HSE06_gap_eV": 4.57}, "4H hexagonal": {"space_group": "P31c", "a_b_c_A": [5.814, 5.814, 10.299], "volume_per_formula_unit_A3": 75.38, "mean_bond_A_and_coordination": {"La": [2.451, 5.7], "In": [2.174, 5.8]}, "framework's_bonds": {"ideal": 24, "lost": 0, "new": 0}, "largest_shift_from_an_ideal_site_A": 1.0, "HSE06_gap_eV": 4.47}}, "notes_on_the_results": {"doubts": ["From some starts the learned potential relaxed the 4H hexagonal cell into another structure, which it put about 57 meV per formula unit lower, so that cell is probably only metastable."]}, "run_times": ["a search with the learned potential PET-MAD, 3 runs (10 to 20 atoms): 32 to 127 s each on 16 vCPUs (AMD EPYC).", "PBEsol permittivity and Born charges by perturbation theory in Quantum ESPRESSO (20 atoms): 2,170 s on 16 vCPUs (Intel Xeon).", "PBEsol forces on displaced atoms in Quantum ESPRESSO, 3 runs (20 atoms): 512 to 598 s each on 16 vCPUs (AMD EPYC, Intel Xeon).", "a relaxation with the learned potential PET-MAD (20 atoms): 36 s on 8 vCPUs (AMD EPYC)."]}